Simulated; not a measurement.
{"formula": "Ba4LaPd3O12", "space_group": "C2/m", "property": "plasma frequency and Fermi velocity", "method": {"name": "r²SCAN", "program": "The DFT code and BoltzTraP2 26.3.1", "known_error": "In our tests on 28 metals, its plasma frequencies missed the measured ones by 13% in the median and were mostly too high, most of all in the magnets Fe and FeSn, at 1.7 and 2.6 times the measured."}, "notes": ["BoltzTraP2 interpolated the bands from 1398 irreducible k-points. The sums over the Fermi surface are at 300 K, without spin–orbit coupling. The plasma frequency is Drude's, unscreened. All electrons are taken to have one mean free path λ, which isn't calculated. Correlations that make electrons heavier are left out.", "These are the figures of the magnetic order that is given, and can change much with that order.", "The remaining notes are on the crystal's structure and ground state.", "Without a U, r²SCAN can turn an insulating oxide or halide with moments into a metal.", "r²SCAN can give a metal moments that are too large, or that the real one lacks, and can choose the wrong order."], "caution": "The crystal's structure or ground state is in some doubt; see the notes after the results.", "structure": {"cell": {"a": 10.256, "b": 5.893, "c": 11.047, "beta": 112.76}, "sites": [["Ba", "4i", 0.1311, 0, 0.3839], ["Ba", "4i", 0.2689, 0, 0.8486], ["La", "2a", 0, 0, 0], ["Pd", "2d", 0, 0.5, 0.5], ["Pd", "4i", 0.4352, 0, 0.2417], ["O", "4i", 0.2467, 0, 0.1013], ["O", "4i", 0.3756, 0, 0.6016], ["O", "8j", 0.0026, 0.2624, 0.8456], ["O", "8j", 0.1121, 0.2756, 0.6389]], "relaxed_in": "r²SCAN", "starting_structure": "a guess, made by putting other elements into another crystal's structure, and relaxing or resizing it with learned potentials"}, "values": {"plasma_frequency_eV": 0.69, "rms_fermi_velocity_1e5_m_per_s": 0.86, "resistivity_times_mean_free_path_1e-16_ohm_m2": 96.7, "lowest_plasma_frequency_eV": 0.51, "highest_plasma_frequency_eV": 0.92, "resistivity_times_mean_free_path_along_best_axis_1e-16_ohm_m2": 57.8, "resistivity_times_mean_free_path_along_worst_axis_1e-16_ohm_m2": 161, "spin_polarisation_of_current_percent": -96}, "ground_state": {"method": "r²SCAN", "program": "dft", "energy_above_hull_meV_per_atom": 21, "magnetic_order": "ferromagnetic", "kind_of_order_is_decided_in_this_method": false}, "notes_on_the_results": {"notes": ["The plasma frequency is 0.92 eV normal to the ab plane, 0.56 along a and 0.51 along b, with a root mean square of 0.69.", "The resistivity times λ is 57.8 × 10⁻¹⁶ Ω m² at 2° from the normal to the ab plane, 133 at 2° from a and 161 along b, with a harmonic mean of 96.7.", "The mean plasma frequency is 0.09 eV for the majority spin and 0.68 eV for the minority spin, which add in squares. In these sums the two spins have 0.02 and 0.36 states per eV and atom, with root-mean-square velocities of 0.52 and 0.87 × 10⁵ m/s. With one relaxation time, the current's spin polarisation is 96%, in favour of the minority spin.", "The remaining notes are on the crystal's structure and ground state.", "The magnetic order is undecided, since a rougher run with opposed spins, which are slight within the atomic spheres, ended near or below parallel spins and wasn't followed up.", "The ground state's Fermi level lies about 0.1 eV below a gap of about 2.0 eV, with 1 hole between them for every 20 atoms. A functional without exact exchange, or a high symmetry, can spread out a carrier that the real crystal traps."]}, "run_times": {"this_property": ["r²SCAN single point with band energies, 9 runs (20 atoms, 288 k-points, spin-polarised): from 45 s (bands at 204 k-points) to 2.1 min (bands at 466 k-points) on 16 vCPUs (AMD EPYC), summing to 12 min.", "BoltzTraP2, band interpolation and Boltzmann transport, 4 runs (20 atoms, 12 bands): from 4 s (69 irreducible k-points) to 12 s (1,398 irreducible k-points) on 4 vCPUs (AMD EPYC), summing to 26 s.", "Together these used 3.2 vCPU-hours."]}}